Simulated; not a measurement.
{"material": "F-43m BeS(110) on C2/c Nb₂O₅(100)", "family": "junctions of semiconductors and insulators", "design": {"substrate": "Nb2O5", "film": "BeS", "fit": 1}, "method": "One abrupt interface between two stoichiometric slabs in vacuum, at 0 K, with the film strained to the substrate. Indices are on the axes of each space group's standard setting. Each crystal was relaxed beforehand in r²SCAN+rVV10 in VASP. The learned potential PET-MAD ranked its faces and endings, and with D3 chose the arrangement, and but for magnetic metals and some other magnets set the film's thinning and inner displacements and each slab's far face, which DFT holds as they are. r²SCAN+rVV10 in our DFT code (PAW, 480 eV, dipole correction) relaxed up to 6 Å on each side of the interface, and the same atoms of each slab alone, for up to three pairs of endings. The values are those of the pair with the highest work of separation less the cost of its two cuts, which is the potential's less what the bare slabs gain in DFT. Band edges are those of the unstrained bulk crystals in HSE06, plus any spin–orbit shift from r²SCAN in VASP, lined up by the atoms' potentials in each slab's middle, and followed to the interface along any field there.", "check_against_measurements": {"summary": "The valence offsets were compared with published measurements on 103 pairs, whatever face was measured, and the conduction offsets on 40, many of them derived from measured gaps. They were 0.91 and 0.93 eV off (root mean square). Half of the valence offsets were within 0.38 eV, but 19 missed by over 1 eV, and the worst by 3.9 eV. Sorted afterwards, those with a face that is said to be made neutral by a partly filled plane, or with a warning of a field, did no better than predicting no change, and those with a gap of over 6 eV were about 1.2 eV off. The work and the dipole are unchecked. About a fifth of the library was added after this comparison: most of its magnets, ordered alloys and semimetals, every crystal of over 24 atoms, and those with Pr, Nd or a noble gas.", "properties": {"valence offset": {"bar": "missed, with a mean error in a change of 0.92 eV, against a bar of 0.35 and 1.76 for predicting no change", "least_change_taken_as_resolved": "0.95 eV"}, "conduction offset": {"bar": "missed, with a mean error in a change of 0.70 eV, against a bar of 0.35 and 1.42 for predicting no change", "least_change_taken_as_resolved": "0.95 eV"}}}, "known_limit": "Our DFT code often warns that a k-mesh, which is shifted off Γ, lacks the crystal's symmetry. For 107 bulk crystals with that warning, the HSE06 gaps were within 0.1 eV of VASP's. Its effect on the slabs is untested.", "warnings": ["Nothing tests how far the two crystals would react in time, or whether this interface could be grown. Other faces, endings or oxygen contents can give very different values."], "caution": "Some of these results are doubtful; see the notes after them.", "substrate": {"formula": "Nb2O5", "space_group": "C2/c", "lattice_lengths_A": [12.77, 4.868, 5.545], "face": "(100)", "cells_in_the_ending": 1, "outer_planes_before_relaxing": "O₂, Nb₂ at 0.8 Å, O₂ at 1.2 Å, O₂ at 2.5 Å", "on_the_relaxed_bare_face": "each element's outermost atom lies at a depth of 0.0 Å for O and 0.8 Å for Nb", "hse06_gap_eV": 4.11, "r2scan_rvv10_gap_without_spin_orbit_coupling_eV": 3.09, "spin_orbit_coupling_included": true, "bare_ionisation_energy_eV": 8.83, "bare_electron_affinity_eV": 4.72}, "film": {"formula": "BeS", "space_group": "F-43m", "lattice_lengths_A": [4.865, 4.865, 4.865], "face": "(110)", "cells_in_the_ending": 1, "outer_planes_before_relaxing": "BeS, BeS at 1.7 Å", "on_the_relaxed_bare_face": "each element's outermost atom lies at a depth of 0.0 Å for S and 0.5 Å for Be", "note": "The lattice lengths are the unstrained crystal's, and the bare levels the strained film's.", "hse06_gap_eV": 4.08, "r2scan_rvv10_gap_without_spin_orbit_coupling_eV": 3.53, "spin_orbit_coupling_included": false, "bare_ionisation_energy_eV": 7.08, "bare_electron_affinity_eV": 3.0}, "fit": "5 cells of BeS(110) on 3 of Nb₂O₅(100), with [001] along [010], in 81.0 Å² and 236 atoms; the film is strained by +0.1% and −3.3% in the plane and +0.5% along its normal", "values": {"valence_offset_eV": 2.44, "conduction_offset_eV": 2.41, "work_of_separation_J_per_m2": 1.23, "shortest_distance_across_A": 1.6, "interface_dipole_eV": 0.69, "alignment": "staggered (type II), with the lower conduction edge in Nb₂O₅ and the higher valence edge in BeS"}, "standard_errors": {}, "definitions": {"valence_offset_eV": "The film's valence edge less the substrate's.", "conduction_offset_eV": "The film's conduction edge less the substrate's.", "work_of_separation_J_per_m2": "The energy to part the interface into two relaxed slabs, with the film still strained.", "shortest_distance_across_A": "The shortest distance between an atom of the substrate and one of the film.", "interface_dipole_eV": "How far joining raises the film's levels against the substrate's, from where a common vacuum level puts them."}, "search": ["the learned potential PET-MAD, with D3's dispersion, relaxed 32 placings, and has a work of separation of 1.26 J/m² for this one", "Nb₂O₅ ends, before relaxing and in one cell of its face, in O₂, Nb₂ at 0.8 Å, O₂ at 1.2 Å, O₂ at 2.5 Å", "BeS ends, before relaxing and in one cell of its face, in BeS, BeS at 1.7 Å"], "other_endings": [], "bonding": "shortest distance across 1.60 Å (Be–O, the film's atom first); contacts within 1.17 times their covalent radii and 0.7 Å of both atoms' shortest: Be–O 6.2 per nm² at 1.60–1.64 Å, S–Nb 6.2 per nm² at 2.54–2.73 Å", "structure": {"cell_A": [[4.868, 0.0, 0.0], [0.0, 16.634, 0.0], [0.0, 0.0, 50.4]], "symbols": "O O Nb Nb O O O O O O Nb Nb O O O O Nb Nb O O O O O O Nb Nb O O O O Nb Nb O O O O O O Nb Nb O O O O Nb Nb O O O O O O Nb Nb O O O O Nb Nb O O O O O O Nb Nb O O O O Nb Nb O O O O O O Nb Nb O O O O Nb Nb O O O O O O Nb Nb O O O O Nb Nb O O O O O O Nb Nb O O O O Nb Nb O O O O O O Nb Nb O O Be S Be S Be S Be S Be S Be S Be S Be S Be S Be S Be S Be S Be S Be S Be S Be S Be S Be S Be S Be S Be S Be S Be S Be S Be S Be S Be S Be S Be S Be S Be S Be S Be S Be S Be S Be S Be S Be S Be S Be S Be S Be S Be S Be S Be S Be S Be S Be S Be S Be S Be S Be S Be S Be S Be S", "substrate_atoms": 126, "positions_from_the_learned_potential_A": [[0.14, 5.12, 6.99], [4.73, 2.35, 6.99], [1.08, 3.54, 7.79], [3.78, 0.77, 7.79], [2.33, 2.12, 7.77], [2.54, 4.9, 7.77], [4.35, 0.87, 9.58], [0.51, 3.64, 9.58], [2.71, 2.78, 10.92], [2.15, 5.55, 10.92], [3.68, 1.32, 11.32], [1.18, 4.09, 11.32], [4.52, 4.97, 12.12], [0.35, 2.2, 12.12], [2.79, 1.14, 13.22], [2.08, 3.91, 13.22], [3.61, 4.81, 14.03], [1.26, 2.03, 14.03], [4.59, 3.34, 14.41], [0.28, 0.57, 14.41], [1.95, 2.5, 15.75], [2.92, 5.27, 15.75], [0.28, 4.43, 17.09], [4.59, 1.66, 17.09], [1.26, 2.97, 17.48], [3.61, 0.19, 17.48], [2.08, 1.09, 18.29], [2.79, 3.86, 18.29], [0.36, 2.78, 19.39], [4.51, 0.04, 19.43], [1.16, 0.93, 20.26], [3.67, 3.65, 20.14], [2.14, 4.96, 20.56], [2.72, 2.19, 20.6], [4.44, 4.12, 21.81], [0.55, 1.43, 22.04], [2.45, 0.25, 23.47], [2.37, 3.14, 23.39], [3.76, 4.57, 23.52], [1.18, 1.8, 23.81], [4.8, 3.01, 24.67], [0.48, 5.42, 24.09], [0.14, 10.67, 6.99], [4.73, 7.89, 6.99], [1.08, 9.08, 7.79], [3.78, 6.31, 7.79], [2.33, 7.67, 7.77], [2.54, 10.44, 7.77], [4.35, 6.41, 9.58], [0.51, 9.19, 9.58], [2.71, 8.32, 10.92], [2.15, 11.09, 10.92], [3.68, 6.86, 11.32], [1.18, 9.64, 11.32], [4.52, 10.52, 12.12], [0.35, 7.74, 12.12], [2.79, 6.69, 13.22], [2.08, 9.46, 13.22], [3.61, 10.35, 14.03], [1.26, 7.58, 14.03], [4.59, 8.89, 14.41], [0.28, 6.12, 14.41], [1.95, 8.04, 15.75], [2.92, 10.82, 15.75], [0.28, 9.97, 17.09], [4.59, 7.2, 17.09], [1.26, 8.51, 17.48], [3.61, 5.74, 17.48], [2.08, 6.63, 18.29], [2.79, 9.4, 18.29], [0.33, 8.35, 19.35], [4.51, 5.55, 19.35], [1.2, 6.42, 20.08], [3.69, 9.23, 20.19], [2.19, 10.56, 20.6], [2.68, 7.78, 20.55], [4.43, 9.62, 21.95], [0.32, 6.97, 21.71], [2.78, 6.04, 23.04], [2.22, 8.59, 23.27], [3.68, 9.78, 23.67], [1.13, 7.08, 23.36], [4.73, 7.93, 24.51], [0.03, 10.89, 24.74], [0.14, 16.21, 6.99], [4.73, 13.44, 6.99], [1.08, 14.63, 7.79], [3.78, 11.86, 7.79], [2.33, 13.21, 7.77], [2.54, 15.99, 7.77], [4.35, 11.96, 9.58], [0.51, 14.73, 9.58], [2.71, 13.87, 10.92], [2.15, 0.01, 10.92], [3.68, 12.41, 11.32], [1.18, 15.18, 11.32], [4.52, 16.06, 12.12], [0.35, 13.29, 12.12], [2.79, 12.23, 13.22], [2.08, 15.0, 13.22], [3.61, 15.89, 14.03], [1.26, 13.12, 14.03], [4.59, 14.43, 14.41], [0.28, 11.66, 14.41], [1.95, 13.59, 15.75], [2.92, 16.36, 15.75], [0.28, 15.52, 17.09], [4.59, 12.75, 17.09], [1.26, 14.06, 17.48], [3.61, 11.28, 17.48], [2.08, 12.18, 18.29], [2.79, 14.95, 18.29], [0.34, 13.89, 19.43], [4.54, 11.12, 19.42], [1.17, 12.02, 20.26], [3.69, 14.8, 20.22], [2.13, 16.09, 20.62], [2.71, 13.34, 20.61], [4.33, 15.25, 22.01], [0.56, 12.41, 22.06], [2.55, 11.2, 23.43], [2.36, 14.03, 23.51], [3.65, 15.55, 23.75], [1.23, 12.62, 23.84], [4.81, 13.8, 24.7], [4.86, 0.22, 24.69], [3.75, 0.51, 42.9], [2.79, 2.17, 43.41], [1.66, 2.17, 41.64], [0.43, 0.51, 41.58], [4.09, 0.51, 39.84], [2.85, 2.18, 39.88], [1.66, 2.18, 38.14], [0.43, 0.51, 38.14], [4.1, 0.51, 36.41], [2.86, 2.18, 36.41], [1.66, 2.18, 34.68], [0.43, 0.51, 34.68], [4.1, 0.51, 32.96], [2.86, 2.18, 32.96], [1.66, 2.18, 31.23], [0.43, 0.51, 31.23], [4.07, 0.5, 29.53], [2.87, 2.18, 29.54], [1.63, 2.11, 27.86], [0.38, 0.49, 27.84], [4.08, 0.43, 26.09], [2.68, 2.0, 26.13], [3.75, 3.84, 42.9], [2.79, 5.5, 43.41], [1.66, 5.5, 41.64], [0.43, 3.84, 41.58], [4.09, 3.84, 39.84], [2.85, 5.5, 39.88], [1.66, 5.5, 38.14], [0.43, 3.84, 38.14], [4.1, 3.84, 36.41], [2.86, 5.5, 36.41], [1.66, 5.5, 34.68], [0.43, 3.84, 34.68], [4.1, 3.84, 32.96], [2.86, 5.5, 32.96], [1.66, 5.5, 31.23], [0.43, 3.84, 31.23], [4.1, 3.85, 29.47], [2.86, 5.51, 29.45], [1.72, 5.47, 27.61], [0.45, 3.79, 27.77], [4.12, 3.49, 26.07], [3.06, 5.42, 25.96], [3.75, 7.16, 42.9], [2.79, 8.83, 43.41], [1.66, 8.83, 41.64], [0.43, 7.17, 41.58], [4.09, 7.17, 39.84], [2.85, 8.83, 39.88], [1.66, 8.83, 38.14], [0.43, 7.17, 38.14], [4.1, 7.17, 36.41], [2.86, 8.83, 36.41], [1.66, 8.83, 34.68], [0.43, 7.17, 34.68], [4.1, 7.17, 32.96], [2.86, 8.83, 32.96], [1.66, 8.83, 31.23], [0.43, 7.17, 31.23], [4.13, 7.16, 29.41], [2.86, 8.82, 29.51], [1.64, 8.9, 27.76], [0.49, 7.18, 27.66], [4.1, 7.39, 25.9], [2.86, 9.03, 26.13], [3.75, 10.49, 42.9], [2.79, 12.15, 43.41], [1.66, 12.16, 41.64], [0.43, 10.49, 41.58], [4.09, 10.49, 39.84], [2.85, 12.16, 39.88], [1.66, 12.16, 38.14], [0.43, 10.49, 38.14], [4.1, 10.49, 36.41], [2.86, 12.16, 36.41], [1.66, 12.16, 34.68], [0.43, 10.49, 34.68], [4.1, 10.49, 32.96], [2.86, 12.16, 32.96], [1.66, 12.16, 31.23], [0.43, 10.49, 31.23], [4.07, 10.49, 29.53], [2.86, 12.17, 29.56], [1.62, 12.2, 27.88], [0.41, 10.55, 27.87], [4.13, 10.75, 26.14], [2.67, 12.26, 26.15], [3.75, 13.82, 42.9], [2.79, 15.48, 43.41], [1.66, 15.48, 41.64], [0.43, 13.82, 41.58], [4.09, 13.82, 39.84], [2.85, 15.48, 39.88], [1.66, 15.48, 38.14], [0.43, 13.82, 38.14], [4.1, 13.82, 36.41], [2.86, 15.48, 36.41], [1.66, 15.48, 34.68], [0.43, 13.82, 34.68], [4.1, 13.82, 32.96], [2.86, 15.48, 32.96], [1.66, 15.48, 31.23], [0.43, 13.82, 31.23], [4.07, 13.83, 29.53], [2.83, 15.48, 29.53], [1.59, 15.47, 27.82], [0.38, 13.82, 27.85], [4.05, 13.78, 26.1], [2.83, 15.44, 26.17]], "relaxed_positions_A": [[0.14, 5.12, 6.99], [4.73, 2.35, 6.99], [1.08, 3.54, 7.79], [3.78, 0.77, 7.79], [2.33, 2.12, 7.77], [2.54, 4.9, 7.77], [4.35, 0.87, 9.58], [0.51, 3.64, 9.58], [2.71, 2.78, 10.92], [2.15, 5.55, 10.92], [3.68, 1.32, 11.32], [1.18, 4.09, 11.32], [4.52, 4.97, 12.12], [0.35, 2.2, 12.12], [2.79, 1.14, 13.22], [2.08, 3.91, 13.22], [3.61, 4.81, 14.03], [1.26, 2.03, 14.03], [4.59, 3.34, 14.41], [0.28, 0.57, 14.41], [1.95, 2.5, 15.75], [2.92, 5.27, 15.75], [0.28, 4.43, 17.09], [4.59, 1.66, 17.09], [1.26, 2.97, 17.48], [3.61, 0.19, 17.48], [2.08, 1.09, 18.29], [2.79, 3.86, 18.29], [0.36, 2.78, 19.38], [4.52, 0.04, 19.42], [1.16, 0.94, 20.28], [3.68, 3.66, 20.16], [2.15, 4.98, 20.56], [2.72, 2.2, 20.6], [4.45, 4.12, 21.82], [0.53, 1.43, 22.03], [2.45, 0.25, 23.45], [2.39, 3.14, 23.37], [3.76, 4.61, 23.54], [1.18, 1.83, 23.82], [4.81, 3.02, 24.67], [0.48, 5.43, 24.08], [0.14, 10.67, 6.99], [4.73, 7.89, 6.99], [1.08, 9.08, 7.79], [3.78, 6.31, 7.79], [2.33, 7.67, 7.77], [2.54, 10.44, 7.77], [4.35, 6.41, 9.58], [0.51, 9.19, 9.58], [2.71, 8.32, 10.92], [2.15, 11.09, 10.92], [3.68, 6.86, 11.32], [1.18, 9.64, 11.32], [4.52, 10.52, 12.12], [0.35, 7.74, 12.12], [2.79, 6.69, 13.22], [2.08, 9.46, 13.22], [3.61, 10.35, 14.03], [1.26, 7.58, 14.03], [4.59, 8.89, 14.41], [0.28, 6.12, 14.41], [1.95, 8.04, 15.75], [2.92, 10.82, 15.75], [0.28, 9.97, 17.09], [4.59, 7.2, 17.09], [1.26, 8.51, 17.48], [3.61, 5.74, 17.48], [2.08, 6.63, 18.29], [2.79, 9.4, 18.29], [0.34, 8.35, 19.34], [4.51, 5.55, 19.34], [1.19, 6.43, 20.1], [3.7, 9.24, 20.2], [2.2, 10.58, 20.6], [2.68, 7.79, 20.55], [4.46, 9.63, 21.93], [0.32, 6.98, 21.71], [2.76, 6.02, 23.0], [2.28, 8.57, 23.24], [3.69, 9.82, 23.65], [1.14, 7.12, 23.37], [4.76, 7.95, 24.53], [0.02, 10.92, 24.73], [0.14, 16.21, 6.99], [4.73, 13.44, 6.99], [1.08, 14.63, 7.79], [3.78, 11.86, 7.79], [2.33, 13.21, 7.77], [2.54, 15.99, 7.77], [4.35, 11.96, 9.58], [0.51, 14.73, 9.58], [2.71, 13.87, 10.92], [2.15, 0.01, 10.92], [3.68, 12.41, 11.32], [1.18, 15.18, 11.32], [4.52, 16.06, 12.12], [0.35, 13.29, 12.12], [2.79, 12.23, 13.22], [2.08, 15.0, 13.22], [3.61, 15.89, 14.03], [1.26, 13.12, 14.03], [4.59, 14.43, 14.41], [0.28, 11.66, 14.41], [1.95, 13.59, 15.75], [2.92, 16.36, 15.75], [0.28, 15.52, 17.09], [4.59, 12.75, 17.09], [1.26, 14.06, 17.48], [3.61, 11.28, 17.48], [2.08, 12.18, 18.29], [2.79, 14.95, 18.29], [0.34, 13.89, 19.43], [4.54, 11.12, 19.41], [1.17, 12.03, 20.28], [3.7, 14.81, 20.24], [2.15, 16.11, 20.62], [2.7, 13.35, 20.61], [4.35, 15.25, 22.0], [0.54, 12.41, 22.05], [2.53, 11.19, 23.4], [2.38, 14.02, 23.49], [3.66, 15.58, 23.76], [1.23, 12.66, 23.85], [4.82, 13.82, 24.7], [4.86, 0.24, 24.67], [3.71, 0.51, 42.92], [2.75, 2.17, 43.43], [1.63, 2.18, 41.66], [0.39, 0.51, 41.59], [4.05, 0.51, 39.86], [2.81, 2.18, 39.89], [1.62, 2.18, 38.16], [0.39, 0.51, 38.16], [4.06, 0.51, 36.43], [2.82, 2.18, 36.43], [1.62, 2.18, 34.7], [0.39, 0.51, 34.7], [4.06, 0.51, 32.97], [2.82, 2.18, 32.97], [1.62, 2.18, 31.24], [0.39, 0.51, 31.24], [4.03, 0.51, 29.55], [2.83, 2.18, 29.54], [1.6, 2.11, 27.86], [0.35, 0.49, 27.84], [4.07, 0.44, 26.09], [2.66, 2.0, 26.1], [3.71, 3.84, 42.92], [2.75, 5.5, 43.43], [1.63, 5.5, 41.66], [0.39, 3.84, 41.59], [4.05, 3.84, 39.86], [2.81, 5.5, 39.89], [1.62, 5.5, 38.16], [0.39, 3.84, 38.16], [4.06, 3.84, 36.43], [2.82, 5.5, 36.43], [1.62, 5.5, 34.7], [0.39, 3.84, 34.7], [4.06, 3.84, 32.97], [2.82, 5.5, 32.97], [1.62, 5.5, 31.24], [0.39, 3.84, 31.24], [4.07, 3.85, 29.49], [2.82, 5.51, 29.45], [1.68, 5.48, 27.64], [0.42, 3.8, 27.76], [4.1, 3.5, 26.07], [3.04, 5.43, 25.95], [3.71, 7.16, 42.92], [2.75, 8.83, 43.43], [1.63, 8.83, 41.66], [0.39, 7.17, 41.59], [4.05, 7.17, 39.86], [2.81, 8.83, 39.89], [1.62, 8.83, 38.16], [0.39, 7.17, 38.16], [4.06, 7.17, 36.43], [2.82, 8.83, 36.43], [1.62, 8.83, 34.7], [0.39, 7.17, 34.7], [4.06, 7.17, 32.97], [2.82, 8.83, 32.97], [1.62, 8.83, 31.24], [0.39, 7.17, 31.24], [4.09, 7.16, 29.45], [2.83, 8.83, 29.51], [1.62, 8.91, 27.79], [0.46, 7.19, 27.67], [4.11, 7.42, 25.92], [2.84, 9.04, 26.1], [3.71, 10.49, 42.92], [2.75, 12.15, 43.43], [1.63, 12.16, 41.66], [0.39, 10.49, 41.59], [4.05, 10.49, 39.86], [2.81, 12.16, 39.89], [1.62, 12.16, 38.16], [0.39, 10.5, 38.16], [4.06, 10.49, 36.43], [2.82, 12.16, 36.43], [1.62, 12.16, 34.7], [0.39, 10.5, 34.7], [4.06, 10.49, 32.97], [2.82, 12.16, 32.97], [1.62, 12.16, 31.24], [0.39, 10.5, 31.24], [4.04, 10.5, 29.55], [2.82, 12.17, 29.56], [1.59, 12.21, 27.88], [0.38, 10.56, 27.86], [4.12, 10.75, 26.14], [2.65, 12.27, 26.13], [3.71, 13.82, 42.92], [2.75, 15.48, 43.43], [1.63, 15.48, 41.66], [0.39, 13.82, 41.59], [4.05, 13.82, 39.86], [2.81, 15.48, 39.89], [1.62, 15.48, 38.16], [0.39, 13.82, 38.16], [4.06, 13.82, 36.43], [2.82, 15.49, 36.43], [1.62, 15.48, 34.7], [0.39, 13.82, 34.7], [4.06, 13.82, 32.97], [2.82, 15.49, 32.97], [1.62, 15.48, 31.24], [0.39, 13.82, 31.24], [4.04, 13.83, 29.55], [2.8, 15.48, 29.54], [1.56, 15.47, 27.85], [0.34, 13.83, 27.85], [4.04, 13.8, 26.1], [2.8, 15.45, 26.15]], "largest_force_eV_per_A": 0.022}, "notes_on_the_results": {"warnings": ["Alone, the slab of Nb₂O₅ has states deep in its gap, as a face that isn't fully reconstructed does. Its bare levels, the dipole and the work may therefore be far from a real surface's, and so may the line-up where the crystals hardly bond."]}, "run_times": ["structure search with the learned potential PET-MAD and D3 (236 atoms): 543 s on 16 vCPUs (AMD EPYC).", "r²SCAN+rVV10 potentials and edges of a bulk crystal in our DFT code, 2 runs (2 to 14 atoms): 4 to 8 s each on 16 vCPUs (AMD EPYC, Intel Xeon).", "HSE06 band edges of a bulk crystal in our DFT code, 2 runs (2 to 14 atoms): 6 to 19 s each on 16 vCPUs (AMD EPYC, Intel Xeon).", "r²SCAN+rVV10 relaxation of a slab in our DFT code, 3 runs (110 to 236 atoms): 87 to 1,030 s each on 16 vCPUs (Intel Xeon).", "r²SCAN+rVV10 single point of a slab in our DFT code, 3 runs (110 to 236 atoms): 57 to 593 s each on 16 vCPUs (Intel Xeon)."]}